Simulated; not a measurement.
{"property": "segregation of a dopant, solute or vacancy to a planar fault", "host": "Al", "host_structure": "fcc", "fault": "top of the slip by 1/6[1 1 -2] on (1 1 1)", "guest": "Ga on a site of Al", "series": ["Guests on sites of Al at the top of the slip by 1/6[1 1 -2] on (1 1 1) in fcc Al"], "definition": "A segregation energy is that of the cell with the guest at a site, less that with it at the reference, 10.4 Å from the fault's middle. A negative one means that the fault binds the guest. The crystal has slipped by 0.62 of the vector, where its energy is highest, so a negative one lowers the barrier to slip.", "method": "r²SCAN, with plane waves and PAW, in a fixed periodic cell of 120 sites, in which the faults lie 23 Å apart and the guest 9.8 Å from its images. The learned potential PET-MAD, which knows no charge, relaxed 15 starts, with the guest or its neighbours pushed off each site. r²SCAN relaxed every atom, from each ideal site, keeping each start's symmetry, with each atomic plane's centre held sideways. The plane waves faded out smoothly about a cutoff of 360 eV, with Gaussian smearing of 0.2 eV, and energies are taken to zero width. It was relaxed on 4×4×2 k-points, and its energy is on 10×10×3. The DFT code's search for lower electronic states ran on each final structure, on the coarser mesh, and included magnetic ones. PBEsol and RPBE repeated the main sites as single points on r²SCAN's structures, at 300 and 300 eV. The structures were scaled by 1.005 for PBEsol and 1.018 for RPBE, which brings the pure host to that functional's own volume. There is no spin–orbit coupling, and no vibration or temperature. Neighbours are listed out to 3.45 Å, or to 1.22 times the nearest one's distance if that is more.", "known_errors": "These segregation energies haven't been checked against measurements. Wider or longer cells, or denser k-meshes, moved the energies of ten substitutional solutes in nonmagnetic elemental metals by 0.005 eV (5%) on average, and at most by 0.02. Larger cells weren't tried in compounds. A search with three times the starts and no symmetry changed one of 13 cases drawn at random, none of them an interstitial, by over 0.01 eV. That was Ni in TiN, by 0.06, which can leave its site in several directions. A metal's expansion is an estimate, corrected by the finer mesh's stress and a guessed stiffness, and can differ by 0.05 Å from its relaxed structure's.", "segregation_energy_on_the_site_nearest_the_fault's_middle_eV": {"r2SCAN": -0.057, "PBEsol": -0.051, "RPBE": -0.054}, "agreement": "The methods agree on the sign. They span 0.006, or 11% of their mean size.", "sites": [{"height_ang": -1.19, "segregation_energy_eV": {"r2SCAN": -0.057, "PBEsol": -0.051, "RPBE": -0.054}, "r2SCAN": {"without_the_guest": {"neighbours_ang": "2 Al at 2.783, 6 Al at 2.825, 3 Al at 2.832, 1 Al at 3.283"}, "neighbours_ang": "2 Al at 2.788, 2 Al at 2.821, 4 Al at 2.830, 1 Al at 2.833, 2 Al at 2.839, 1 Al at 3.328", "move_off_the_site_ang": 0.02, "segregation_on_the_coarser_mesh_eV": -0.056}}, {"height_ang": -3.51, "segregation_energy_eV": {"r2SCAN": 0.003, "PBEsol": 0.0, "RPBE": -0.001}, "r2SCAN": {"without_the_guest": {"neighbours_ang": "9 Al at 2.824, 3 Al at 2.832"}, "neighbours_ang": "8 Al at 2.831, 1 Al at 2.834, 3 Al at 2.852", "move_off_the_site_ang": 0.01, "segregation_on_the_coarser_mesh_eV": 0.005}}, {"height_ang": -5.82, "segregation_energy_eV": {"r2SCAN": -0.009}, "r2SCAN": {"without_the_guest": {"neighbours_ang": "12 Al at 2.825"}, "neighbours_ang": "9 Al at 2.833, 3 Al at 2.838", "move_off_the_site_ang": 0.0, "segregation_on_the_coarser_mesh_eV": -0.01}}, {"height_ang": -8.12, "segregation_energy_eV": {"r2SCAN": -0.001}, "r2SCAN": {"without_the_guest": {"neighbours_ang": "12 Al at 2.826"}, "neighbours_ang": "12 Al at 2.834", "move_off_the_site_ang": 0.0, "segregation_on_the_coarser_mesh_eV": -0.001}}, {"height_ang": -10.43, "role": "the reference", "stands_at_eV": 0.0, "r2SCAN": {"without_the_guest": {"neighbours_ang": "12 Al at 2.826"}, "neighbours_ang": "12 Al at 2.834", "move_off_the_site_ang": 0.0}}], "change_in_the_fault's_energy_for_each_percent_of_those_sites_mJ_per_m2": {"about": "It's an estimate for dilute guests spread at random, with no segregation. One part sums the energies on the 6 atomic planes of Al nearest the fault, and is uncertain by about 0.7, from the reference alone. The other is from the fault's own stress, as each per cent changes the lattice by +0.016%, taken as alike along all axes.", "r2SCAN": -2.9, "its_parts": {"from_the_sites": -2.9, "from_the_lattice": 0.0}}, "relaxation_volume_at_the_reference_from_the_cell's_pressure_r2SCAN_ang3": 0.8, "clean_fault_r2SCAN": {"energy_mJ_per_m2": 218, "expansion_along_the_normal_ang": 0.09, "volume_for_each_site_ang3": 16.02}, "perfect_crystal_r2SCAN": {"space_group": "Fm-3m (225)", "unstrained_cell_to_which_the_indices_refer": {"a_ang": 3.995, "b_ang": 3.995, "c_ang": 3.995, "alpha": 90.0, "beta": 90.0, "gamma": 90.0}, "bulk_modulus_at_fixed_shape_and_sites_GPa": 92}, "structures_r2SCAN": {"about": "The atoms are those nearest the guest, in Å from it, with z along the fault's normal.", "cell_ang": [[8.475, -4.893, 0.0], [0.0, 9.786, 0.0], [-0.537, 1.321, 23.177]], "at_a_height_of_-1.19_ang": ["Ga 0.000 0.000 0.000", "Al -0.541 1.310 2.401", "Al 0.865 -1.123 2.401", "Al 1.406 2.446 0.025", "Al 2.821 -0.006 0.025", "Al -0.007 1.635 -2.307", "Al 1.413 -0.823 -2.307", "Al -1.424 -2.448 0.027", "Al -2.832 -0.008 0.027", "Al -1.425 -0.822 -2.306", "Al 1.414 -2.462 0.019", "Al -1.425 2.455 0.018", "Al -1.973 -1.139 2.427", "Al 2.290 1.322 2.418", "Al 2.814 1.625 -2.293", "Al -0.008 -3.260 -2.293", "Al -2.827 1.623 -2.293", "Al -0.540 -3.569 2.406", "Al -3.361 1.317 2.406", "Al 0.868 3.764 2.408", "Al 3.694 -1.130 2.408", "Al -0.543 -0.313 4.724", "Al 2.284 -3.573 2.411", "Al -1.952 3.764 2.410", "Al 4.228 2.441 0.028", "Al 1.405 0.811 -4.607", "Al 4.233 -0.822 -2.294", "Al -1.419 0.812 -4.607", "Al -0.006 -1.635 -4.607", "Al -0.008 4.890 0.022"], "at_the_reference": ["Ga 0.000 0.000 0.000", "Al 1.416 0.818 2.313", "Al 1.416 2.453 -0.001", "Al 2.833 0.000 -0.001", "Al -1.417 -2.454 -0.001", "Al -0.001 -1.636 2.313", "Al 1.416 -2.454 -0.001", "Al -1.417 0.817 2.313", "Al -1.417 2.454 -0.001", "Al -2.834 0.000 -0.001", "Al 1.416 -0.818 -2.318", "Al -1.417 -0.818 -2.318", "Al 0.000 1.635 -2.318", "Al 2.821 -1.629 2.304", "Al 0.000 3.257 2.304", "Al -2.821 -1.629 2.304", "Al 2.821 1.629 -2.310", "Al -0.001 -3.258 -2.310", "Al -2.822 1.629 -2.310", "Al 4.237 2.446 -0.001", "Al 0.000 4.893 -0.001", "Al 4.237 -2.447 -0.001", "Al 2.827 3.263 2.305", "Al 1.411 -4.081 2.305", "Al -4.240 0.817 2.305", "Al -2.828 3.263 2.305", "Al 0.000 1.630 4.617", "Al 4.239 -0.818 -2.311", "Al -2.828 -3.263 -2.311", "Al -1.412 4.080 -2.311"]}, "run_times": ["r²SCAN relaxation of the perfect crystal, in the DFT code (1 atoms): 9 s on 8 vCPUs (AMD EPYC).", "r²SCAN single points of the perfect crystal, in the DFT code (10 atoms): 59 s on 8 vCPUs (AMD EPYC).", "r²SCAN relaxations and single points along a slip, in the DFT code, 2 runs (10 atoms): 62 to 598 s each on 16 vCPUs (AMD EPYC).", "a search of a guest's sites and forms on the learned potential PET-MAD (120 atoms): 35 s on 16 vCPUs (Intel Xeon).", "r²SCAN runs of the wide cell without a guest, in the DFT code, 2 runs (120 atoms): 150 to 200 s each on 16 vCPUs (AMD EPYC, Intel Xeon 6975P-C).", "r²SCAN relaxation and single point of a guest at one site, in the DFT code, 5 runs (120 atoms): 725 to 1,159 s each on 16 vCPUs (Intel Xeon 6975P-C).", "PBEsol search for the perfect crystal's volume, in the DFT code (1 atoms): 4 s on 8 vCPUs (AMD EPYC).", "PBEsol single points on r²SCAN's structures, in the DFT code, 3 runs (120 atoms): 420 to 536 s each on 16 vCPUs (Intel Xeon).", "RPBE search for the perfect crystal's volume, in the DFT code (1 atoms): 5 s on 8 vCPUs (AMD EPYC).", "RPBE single points on r²SCAN's structures, in the DFT code, 3 runs (120 atoms): 259 to 494 s each on 16 vCPUs (AMD EPYC, Intel Xeon 6975P-C)."]}